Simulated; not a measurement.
{"material": "I-4 Cu₂ZnSnSe₄(100) on I4/mmm Ba₄As₂O(001)", "family": "junctions of semiconductors and insulators", "design": {"substrate": "Ba4As2O", "film": "Cu2ZnSnSe4", "fit": 1}, "method": "One abrupt interface between two stoichiometric slabs in vacuum, at 0 K, with the film strained to the substrate. Indices are on the axes of each space group's standard setting. Each crystal was relaxed beforehand in r²SCAN+rVV10 in VASP. The learned potential PET-MAD ranked its faces and endings, and with D3 chose the arrangement, and but for magnetic metals and some other magnets set the film's thinning and inner displacements and each slab's far face, which DFT holds as they are. r²SCAN+rVV10 in our DFT code (PAW, 480 eV, dipole correction) relaxed up to 6 Å on each side of the interface, and the same atoms of each slab alone, for up to three pairs of endings. The values are those of the pair with the highest work of separation less the cost of its two cuts, which is the potential's less what the bare slabs gain in DFT. Band edges are those of the unstrained bulk crystals in HSE06, plus any spin–orbit shift from r²SCAN in VASP, lined up by the atoms' potentials in each slab's middle, and followed to the interface along any field there.", "check_against_measurements": {"summary": "The valence offsets were compared with published measurements on 103 pairs, whatever face was measured, and the conduction offsets on 40, many of them derived from measured gaps. They were 0.91 and 0.93 eV off (root mean square). Half of the valence offsets were within 0.38 eV, but 19 missed by over 1 eV, and the worst by 3.9 eV. Sorted afterwards, those with a face that is said to be made neutral by a partly filled plane, or with a warning of a field, did no better than predicting no change, and those with a gap of over 6 eV were about 1.2 eV off. The work and the dipole are unchecked. About a fifth of the library was added after this comparison: most of its magnets, ordered alloys and semimetals, every crystal of over 24 atoms, and those with Pr, Nd or a noble gas.", "properties": {"valence offset": {"bar": "missed, with a mean error in a change of 0.92 eV, against a bar of 0.35 and 1.76 for predicting no change", "least_change_taken_as_resolved": "0.95 eV"}, "conduction offset": {"bar": "missed, with a mean error in a change of 0.70 eV, against a bar of 0.35 and 1.42 for predicting no change", "least_change_taken_as_resolved": "0.95 eV"}}}, "warnings": ["Nothing tests how far the two crystals would react in time, or whether this interface could be grown. Other faces, endings or oxygen contents can give very different values."], "caution": "Some of these results are doubtful; see the notes after them.", "substrate": {"formula": "Ba4As2O", "space_group": "I4/mmm", "lattice_lengths_A": [5.136, 5.136, 17.242], "face": "(001)", "cells_in_the_ending": 1, "outer_planes_before_relaxing": "Ba, As at 0.7 Å", "on_the_relaxed_bare_face": "each element's outermost atom lies at a depth of 0.0 Å for Ba, 0.7 Å for As and 2.5 Å for O", "hse06_gap_eV": 1.13, "r2scan_rvv10_gap_without_spin_orbit_coupling_eV": 0.94, "spin_orbit_coupling_included": true, "bare_ionisation_energy_eV": 3.28, "bare_electron_affinity_eV": 2.15}, "film": {"formula": "Cu2ZnSnSe4", "space_group": "I-4", "lattice_lengths_A": [5.678, 5.678, 11.33], "face": "(100)", "cells_in_the_ending": 1, "outer_planes_before_relaxing": "Se₂, Cu₂ZnSn at 1.5 Å, Se₄ at 2.9 Å (the cut goes through a plane of Se₄, and leaves it partly filled, with Se₂)", "on_the_relaxed_bare_face": "each element's outermost atom lies at a depth of 0.0 Å for Se, 1.1 Å for Sn, 1.5 Å for Zn and 1.7 Å for Cu", "note": "The lattice lengths are the unstrained crystal's, and the bare levels the strained film's.", "hse06_gap_eV": 0.76, "r2scan_rvv10_gap_without_spin_orbit_coupling_eV": 0.08, "spin_orbit_coupling_included": true, "bare_ionisation_energy_eV": 5.32, "bare_electron_affinity_eV": 4.56}, "fit": "2 cells of Cu₂ZnSnSe₄(100) on 5 of Ba₄As₂O(001), with [010] along [2-10], in 131.9 Å² and 233 atoms; the film is strained by +1.4% and +1.1% in the plane and −1.7% along its normal", "values": {"valence_offset_eV": -0.61, "conduction_offset_eV": -0.98, "work_of_separation_J_per_m2": 1.14, "shortest_distance_across_A": 2.42, "interface_dipole_eV": 1.43, "alignment": "staggered (type II), with the lower conduction edge in Cu₂ZnSnSe₄ and the higher valence edge in Ba₄As₂O"}, "standard_errors": {"valence_offset_eV": 0.2, "conduction_offset_eV": 0.2, "interface_dipole_eV": 0.2}, "definitions": {"valence_offset_eV": "The film's valence edge less the substrate's.", "conduction_offset_eV": "The film's conduction edge less the substrate's.", "work_of_separation_J_per_m2": "The energy to part the interface into two relaxed slabs, with the film still strained.", "shortest_distance_across_A": "The shortest distance between an atom of the substrate and one of the film.", "interface_dipole_eV": "How far joining raises the film's levels against the substrate's, from where a common vacuum level puts them.", "standard_errors": "Rough allowances for tied endings, a field in a slab, charge in r²SCAN's bands or a semimetal's gap on the k-mesh. They aren't statistical, and leave out the method's own error."}, "search": ["the learned potential PET-MAD, with D3's dispersion, relaxed 32 placings of 2 pairs of endings, and has a work of separation of 1.23 J/m² for this one", "Ba₄As₂O ends, before relaxing and in one cell of its face, in Ba, As at 0.7 Å", "Cu₂ZnSnSe₄ ends, before relaxing and in one cell of its face, in Se₂, Cu₂ZnSn at 1.5 Å, Se₄ at 2.9 Å (the cut goes through a plane of Se₄, and leaves it partly filled, with Se₂)"], "other_endings": ["in the same DFT with Cu₂ZnSnSe₄ ending in another arrangement of the same planes, which ranks 0.07 J/m² behind: valence offset −0.88 eV, conduction offset −1.25 eV, dipole +1.58 eV and work of separation 1.01 J/m², with a bare ionisation energy of 5.74 eV for Cu₂ZnSnSe₄ and Se–As nearest across (its joined cell's furthest atom, of Zn, moved 3.40 Å; less sure, for a field in a slab, charge in r²SCAN's own bands, a rearranged joined cell, a rearranged bare slab and the start of a reaction or of mixing)"], "bonding": "shortest distance across 2.42 Å (Se–As, the film's atom first); contacts within 1.17 times their covalent radii and 0.7 Å of both atoms' shortest: Se–As 2.3 per nm² at 2.42–2.44 Å, Sn–As 1.5 per nm² at 2.58–2.85 Å, Se–Ba 9.9 per nm² at 3.18–3.81 Å, Cu–Ba 3.0 per nm² at 3.22–3.62 Å, Sn–Ba 1.5 per nm² at 3.49–3.89 Å, Zn–Ba 1.5 per nm² at 3.52–3.66 Å", "structure": {"cell_A": [[5.136, 10.272, 0.0], [-10.272, 5.136, 0.0], [0.0, 0.0, 60.48]], "symbols": "Ba As Ba Ba O As Ba Ba As Ba Ba O As Ba Ba As Ba Ba O As Ba Ba As Ba Ba O As Ba Ba As Ba Ba O As Ba Ba As Ba Ba O As Ba Ba As Ba Ba O As Ba Ba As Ba Ba O As Ba Ba As Ba Ba O As Ba Ba As Ba Ba O As Ba Ba As Ba Ba O As Ba Ba As Ba Ba O As Ba Ba As Ba Ba O As Ba Ba As Ba Ba O As Ba Ba As Ba Ba O As Ba Se Se Cu Cu Zn Sn Se Se Se Se Cu Cu Zn Sn Se Se Se Se Cu Cu Zn Sn Se Se Se Se Cu Cu Zn Sn Se Se Se Se Cu Cu Zn Sn Se Se Se Se Cu Cu Zn Sn Se Se Se Se Cu Cu Zn Sn Se Se Se Se Cu Cu Zn Sn Se Se Se Se Cu Cu Zn Sn Se Se Se Se Cu Cu Zn Sn Se Se Se Se Cu Cu Zn Sn Se Se Se Se Cu Cu Zn Sn Se Se Se Se Cu Cu Zn Sn Se Se Se Se Cu Cu Zn Sn Se Se Se Se Cu Cu Zn Sn Se Se Se Se Cu Cu Zn Sn Se Se", "substrate_atoms": 105, "positions_from_the_learned_potential_A": [[-5.13, 5.15, 6.64], [-2.57, 7.7, 7.37], [-2.57, 5.14, 9.61], [-5.14, 7.71, 9.62], [-5.13, 5.14, 9.2], [-2.57, 7.7, 12.11], [-5.14, 5.14, 12.78], [-2.57, 7.7, 15.37], [-5.14, 5.14, 16.04], [-5.14, 7.7, 18.39], [-2.57, 5.14, 18.39], [-2.57, 7.7, 18.39], [-5.14, 5.14, 20.73], [-2.57, 7.7, 21.4], [-5.14, 5.14, 23.99], [-2.57, 7.7, 24.66], [-2.68, 5.12, 26.92], [-5.27, 7.76, 26.97], [-5.18, 5.15, 26.49], [-2.98, 7.21, 29.22], [-5.69, 5.7, 30.83], [-5.13, 10.29, 6.64], [-2.57, 12.84, 7.37], [-2.57, 10.27, 9.61], [-5.14, 12.85, 9.62], [-5.13, 10.28, 9.2], [-2.57, 12.84, 12.11], [-5.14, 10.27, 12.78], [-2.57, 12.84, 15.37], [-5.14, 10.27, 16.04], [-5.14, 12.84, 18.39], [-2.57, 10.27, 18.39], [-2.57, 12.84, 18.39], [-5.14, 10.27, 20.73], [-2.57, 12.84, 21.4], [-5.14, 10.27, 23.99], [-2.57, 12.84, 24.66], [-2.55, 10.19, 27.3], [-4.87, 12.85, 27.16], [-5.02, 10.32, 26.6], [-1.96, 13.05, 29.17], [-6.24, 10.18, 31.19], [0.0, 0.01, 6.64], [-7.71, 7.7, 7.37], [-7.71, 5.14, 9.61], [-0.0, 2.57, 9.62], [-10.27, 5.14, 9.2], [-7.7, 7.7, 12.11], [0.0, 0.0, 12.78], [-7.7, 7.7, 15.37], [0.0, 0.0, 16.04], [0.0, 2.57, 18.39], [-7.7, 5.14, 18.39], [-7.7, 7.7, 18.39], [0.0, 0.0, 20.73], [-7.7, 7.7, 21.4], [0.0, 0.0, 23.99], [-7.7, 7.7, 24.66], [-7.69, 5.23, 27.03], [0.01, 2.52, 27.16], [-5.12, 15.37, 26.54], [-7.77, 7.92, 29.32], [0.47, 1.32, 31.58], [0.0, 5.15, 6.64], [2.56, 7.7, 7.37], [2.57, 5.14, 9.61], [-0.0, 7.71, 9.62], [0.0, 5.14, 9.2], [2.57, 7.7, 12.11], [0.0, 5.14, 12.78], [2.57, 7.7, 15.37], [0.0, 5.14, 16.04], [0.0, 7.7, 18.39], [2.57, 5.14, 18.39], [2.57, 7.7, 18.39], [0.0, 5.14, 20.73], [2.57, 7.7, 21.4], [0.0, 5.14, 23.99], [2.57, 7.7, 24.66], [-7.66, 10.31, 26.94], [-0.05, 7.81, 27.12], [-0.09, 5.18, 27.25], [2.78, 7.39, 29.13], [-0.1, 5.6, 29.94], [0.0, 10.29, 6.64], [-2.57, 2.57, 7.37], [2.57, 10.27, 9.61], [-5.14, 2.57, 9.62], [0.0, 10.28, 9.2], [-2.57, 2.57, 12.11], [0.0, 10.27, 12.78], [-2.57, 2.57, 15.37], [0.0, 10.27, 16.04], [-5.14, 2.57, 18.39], [2.57, 10.27, 18.39], [-2.57, 2.57, 18.39], [0.0, 10.27, 20.73], [-2.57, 2.57, 21.4], [0.0, 10.27, 23.99], [-2.57, 2.57, 24.66], [2.63, 10.07, 26.92], [0.05, 12.78, 26.94], [-0.04, 10.26, 26.54], [-2.43, 1.52, 29.48], [-0.23, 11.98, 31.69], [-5.68, 11.16, 53.72], [4.89, 10.27, 53.84], [-0.49, 10.85, 51.46], [-1.34, 1.07, 52.12], [-5.47, 13.36, 52.34], [-6.97, 3.8, 52.69], [1.64, 11.54, 51.09], [2.82, 7.56, 51.0], [-2.56, 10.12, 50.99], [-3.67, 13.91, 50.8], [-9.42, 5.66, 49.61], [-2.98, 12.01, 49.55], [-4.31, 3.17, 49.59], [2.13, 9.5, 49.52], [-4.95, 11.5, 48.26], [-1.06, 12.59, 48.21], [4.15, 10.19, 48.11], [0.13, 8.84, 48.06], [-0.43, 10.78, 46.75], [-1.71, 1.79, 46.77], [-5.57, 13.35, 46.76], [-6.86, 4.36, 46.77], [1.47, 11.5, 45.47], [2.79, 7.46, 45.42], [-2.27, 10.19, 45.32], [-3.72, 13.98, 45.26], [-9.42, 5.65, 43.96], [-2.99, 12.07, 43.98], [-4.28, 3.08, 43.97], [2.13, 9.5, 43.98], [-4.95, 11.5, 42.68], [-1.06, 12.59, 42.63], [4.15, 10.19, 42.53], [0.13, 8.84, 42.47], [-0.43, 10.78, 41.17], [-1.71, 1.79, 41.19], [-5.57, 13.35, 41.18], [-6.86, 4.36, 41.18], [1.47, 11.5, 39.89], [2.79, 7.46, 39.84], [-2.27, 10.19, 39.73], [-3.72, 13.98, 39.68], [-9.42, 5.65, 38.38], [-2.99, 12.07, 38.39], [-4.28, 3.08, 38.39], [2.13, 9.5, 38.39], [-4.95, 11.5, 37.1], [-1.06, 12.59, 37.05], [4.13, 10.17, 37.0], [0.18, 8.78, 36.86], [-0.31, 10.82, 35.63], [-2.0, 1.72, 35.81], [-5.79, 13.24, 35.67], [-6.97, 4.29, 35.34], [1.68, 10.95, 34.17], [2.84, 6.97, 34.09], [-2.27, 10.6, 34.14], [-4.61, 14.46, 33.97], [3.35, 9.4, 33.32], [-3.21, 12.62, 33.34], [-2.68, 2.91, 33.58], [2.56, 9.28, 30.91], [-3.14, 13.72, 31.17], [-0.1, 8.92, 30.77], [-8.25, 6.03, 53.72], [2.32, 5.13, 53.84], [-3.05, 5.71, 51.46], [1.23, 6.21, 52.12], [-8.04, 8.23, 52.34], [-4.4, 8.93, 52.69], [-0.93, 6.41, 51.09], [0.25, 2.43, 51.0], [-5.13, 4.98, 50.99], [-6.24, 8.78, 50.8], [-6.86, 10.79, 49.61], [-5.55, 6.88, 49.55], [-1.74, 8.3, 49.59], [-0.44, 4.37, 49.52], [-7.51, 6.37, 48.26], [-3.63, 7.46, 48.21], [1.58, 5.06, 48.11], [-2.44, 3.71, 48.06], [-3.0, 5.65, 46.75], [0.86, 6.93, 46.77], [-8.14, 8.21, 46.76], [-4.29, 9.5, 46.77], [-1.09, 6.37, 45.47], [0.22, 2.32, 45.42], [-4.84, 5.06, 45.32], [-6.29, 8.84, 45.26], [-6.85, 10.78, 43.96], [-5.56, 6.93, 43.98], [-1.72, 8.21, 43.97], [-0.44, 4.36, 43.98], [-7.51, 6.37, 42.68], [-3.63, 7.46, 42.63], [1.58, 5.06, 42.53], [-2.44, 3.71, 42.47], [-3.0, 5.65, 41.17], [0.86, 6.93, 41.19], [-8.14, 8.21, 41.18], [-4.29, 9.5, 41.18], [-1.09, 6.37, 39.89], [0.22, 2.32, 39.84], [-4.84, 5.06, 39.73], [-6.29, 8.84, 39.68], [-6.85, 10.78, 38.38], [-5.56, 6.93, 38.39], [-1.72, 8.21, 38.39], [-0.44, 4.36, 38.39], [-7.51, 6.37, 37.1], [-3.63, 7.46, 37.05], [1.62, 4.95, 36.9], [-2.49, 3.79, 36.93], [-3.05, 5.71, 35.52], [0.87, 6.82, 35.58], [-8.28, 7.93, 35.48], [-4.5, 9.48, 35.45], [-1.19, 6.79, 34.23], [-0.28, 2.89, 34.3], [-4.45, 4.59, 33.8], [-7.09, 7.69, 33.3], [-6.84, 9.81, 34.29], [-3.35, 6.55, 33.11], [-1.53, 8.72, 32.72], [0.71, 5.15, 33.26], [-3.59, 8.15, 31.37], [-2.45, 3.37, 31.04]], "relaxed_positions_A": [[-5.13, 5.15, 6.64], [-2.57, 7.7, 7.37], [-2.57, 5.14, 9.61], [-5.14, 7.71, 9.62], [-5.13, 5.14, 9.2], [-2.57, 7.7, 12.11], [-5.14, 5.14, 12.78], [-2.57, 7.7, 15.37], [-5.14, 5.14, 16.04], [-5.14, 7.7, 18.39], [-2.57, 5.14, 18.39], [-2.57, 7.7, 18.39], [-5.14, 5.14, 20.73], [-2.57, 7.7, 21.4], [-5.14, 5.14, 23.99], [-2.57, 7.7, 24.66], [-2.67, 5.16, 26.85], [-5.26, 7.76, 26.95], [-5.17, 5.15, 26.49], [-3.0, 7.14, 29.22], [-5.73, 5.69, 30.8], [-5.13, 10.29, 6.64], [-2.57, 12.84, 7.37], [-2.57, 10.27, 9.61], [-5.14, 12.85, 9.62], [-5.13, 10.28, 9.2], [-2.57, 12.84, 12.11], [-5.14, 10.27, 12.78], [-2.57, 12.84, 15.37], [-5.14, 10.27, 16.04], [-5.14, 12.84, 18.39], [-2.57, 10.27, 18.39], [-2.57, 12.84, 18.39], [-5.14, 10.27, 20.73], [-2.57, 12.84, 21.4], [-5.14, 10.27, 23.99], [-2.57, 12.84, 24.66], [-2.54, 10.19, 27.3], [-4.87, 12.85, 27.14], [-5.03, 10.32, 26.61], [-1.94, 13.06, 29.15], [-6.23, 10.21, 31.21], [0.0, 0.01, 6.64], [-7.71, 7.7, 7.37], [-7.71, 5.14, 9.61], [-0.0, 2.57, 9.62], [-10.27, 5.14, 9.2], [-7.7, 7.7, 12.11], [0.0, 0.0, 12.78], [-7.7, 7.7, 15.37], [0.0, 0.0, 16.04], [0.0, 2.57, 18.39], [-7.7, 5.14, 18.39], [-7.7, 7.7, 18.39], [0.0, 0.0, 20.73], [-7.7, 7.7, 21.4], [0.0, 0.0, 23.99], [-7.7, 7.7, 24.66], [-7.68, 5.22, 27.0], [-0.0, 2.5, 27.13], [-5.14, 15.38, 26.54], [-7.79, 7.92, 29.33], [0.44, 1.34, 31.59], [0.0, 5.15, 6.64], [2.56, 7.7, 7.37], [2.57, 5.14, 9.61], [-0.0, 7.71, 9.62], [0.0, 5.14, 9.2], [2.57, 7.7, 12.11], [0.0, 5.14, 12.78], [2.57, 7.7, 15.37], [0.0, 5.14, 16.04], [0.0, 7.7, 18.39], [2.57, 5.14, 18.39], [2.57, 7.7, 18.39], [0.0, 5.14, 20.73], [2.57, 7.7, 21.4], [0.0, 5.14, 23.99], [2.57, 7.7, 24.66], [-7.66, 10.28, 26.91], [-0.04, 7.81, 27.11], [-0.07, 5.18, 27.22], [2.8, 7.39, 29.14], [-0.09, 5.58, 29.89], [0.0, 10.29, 6.64], [-2.57, 2.57, 7.37], [2.57, 10.27, 9.61], [-5.14, 2.57, 9.62], [0.0, 10.28, 9.2], [-2.57, 2.57, 12.11], [0.0, 10.27, 12.78], [-2.57, 2.57, 15.37], [0.0, 10.27, 16.04], [-5.14, 2.57, 18.39], [2.57, 10.27, 18.39], [-2.57, 2.57, 18.39], [0.0, 10.27, 20.73], [-2.57, 2.57, 21.4], [0.0, 10.27, 23.99], [-2.57, 2.57, 24.66], [2.62, 10.04, 26.92], [0.09, 12.78, 26.92], [-0.04, 10.26, 26.53], [-2.43, 1.51, 29.52], [-0.22, 11.96, 31.66], [-5.69, 11.16, 53.72], [4.88, 10.27, 53.84], [-0.49, 10.84, 51.46], [-1.35, 1.07, 52.12], [-5.48, 13.36, 52.34], [-6.97, 3.79, 52.69], [1.63, 11.54, 51.09], [2.81, 7.56, 51.0], [-2.57, 10.12, 50.98], [-3.68, 13.91, 50.8], [-9.43, 5.65, 49.61], [-2.99, 12.01, 49.54], [-4.31, 3.16, 49.59], [2.13, 9.5, 49.52], [-4.95, 11.5, 48.26], [-1.07, 12.59, 48.21], [4.15, 10.19, 48.11], [0.13, 8.84, 48.05], [-0.44, 10.78, 46.75], [-1.72, 1.79, 46.77], [-5.57, 13.35, 46.76], [-6.86, 4.36, 46.77], [1.47, 11.5, 45.47], [2.78, 7.45, 45.42], [-2.27, 10.19, 45.32], [-3.73, 13.98, 45.26], [-9.42, 5.65, 43.96], [-3.0, 12.06, 43.98], [-4.29, 3.08, 43.97], [2.12, 9.49, 43.97], [-4.95, 11.5, 42.68], [-1.07, 12.59, 42.63], [4.15, 10.19, 42.52], [0.13, 8.84, 42.47], [-0.44, 10.78, 41.17], [-1.72, 1.79, 41.18], [-5.57, 13.35, 41.18], [-6.86, 4.36, 41.18], [1.47, 11.5, 39.89], [2.78, 7.45, 39.84], [-2.27, 10.19, 39.73], [-3.73, 13.98, 39.68], [-9.42, 5.65, 38.38], [-3.0, 12.06, 38.39], [-4.29, 3.08, 38.39], [2.12, 9.49, 38.39], [-4.95, 11.5, 37.09], [-1.07, 12.59, 37.04], [4.13, 10.18, 36.99], [0.18, 8.77, 36.85], [-0.3, 10.82, 35.62], [-2.05, 1.72, 35.82], [-5.77, 13.24, 35.68], [-6.99, 4.31, 35.35], [1.68, 10.93, 34.17], [2.88, 6.98, 34.1], [-2.26, 10.59, 34.13], [-4.56, 14.41, 33.96], [3.34, 9.38, 33.34], [-3.23, 12.55, 33.28], [-2.69, 2.92, 33.6], [2.57, 9.28, 30.89], [-3.18, 13.67, 31.14], [-0.11, 8.9, 30.76], [-8.26, 6.03, 53.72], [2.32, 5.13, 53.84], [-3.06, 5.71, 51.46], [1.22, 6.21, 52.12], [-8.05, 8.22, 52.34], [-4.41, 8.93, 52.69], [-0.94, 6.4, 51.09], [0.24, 2.42, 51.0], [-5.13, 4.98, 50.98], [-6.24, 8.78, 50.8], [-6.86, 10.79, 49.61], [-5.56, 6.88, 49.54], [-1.74, 8.3, 49.59], [-0.44, 4.37, 49.52], [-7.52, 6.37, 48.26], [-3.64, 7.45, 48.21], [1.58, 5.06, 48.11], [-2.44, 3.7, 48.05], [-3.0, 5.65, 46.75], [0.85, 6.93, 46.77], [-8.14, 8.21, 46.76], [-4.3, 9.49, 46.77], [-1.1, 6.37, 45.47], [0.22, 2.32, 45.42], [-4.84, 5.06, 45.32], [-6.3, 8.84, 45.26], [-6.86, 10.78, 43.96], [-5.57, 6.93, 43.98], [-1.72, 8.21, 43.97], [-0.44, 4.36, 43.97], [-7.52, 6.37, 42.68], [-3.64, 7.45, 42.63], [1.58, 5.06, 42.52], [-2.44, 3.7, 42.47], [-3.0, 5.65, 41.17], [0.85, 6.93, 41.18], [-8.14, 8.21, 41.18], [-4.3, 9.49, 41.18], [-1.1, 6.37, 39.89], [0.22, 2.32, 39.84], [-4.84, 5.06, 39.73], [-6.3, 8.84, 39.68], [-6.86, 10.78, 38.38], [-5.57, 6.93, 38.39], [-1.72, 8.21, 38.39], [-0.44, 4.36, 38.39], [-7.52, 6.37, 37.09], [-3.64, 7.45, 37.04], [1.61, 4.96, 36.91], [-2.5, 3.79, 36.93], [-3.05, 5.73, 35.51], [0.89, 6.82, 35.53], [-8.34, 7.92, 35.5], [-4.49, 9.47, 35.43], [-1.18, 6.77, 34.21], [-0.29, 2.9, 34.32], [-4.46, 4.62, 33.82], [-7.13, 7.72, 33.32], [-6.89, 9.81, 34.33], [-3.33, 6.53, 33.05], [-1.53, 8.7, 32.7], [0.73, 5.12, 33.25], [-3.62, 8.15, 31.35], [-2.44, 3.36, 31.09]], "largest_force_eV_per_A": 0.026}, "notes_on_the_results": {"known_limit": "Our DFT code often warns that a k-mesh, which is shifted off Γ, lacks the crystal's symmetry. For 107 bulk crystals with that warning, the HSE06 gaps were within 0.1 eV of VASP's. Its effect on the slabs is untested. ", "warnings": ["The slab of Ba₄As₂O carries a field, by which its levels are put 0.52 eV higher at the interface than in its middle. The values are less sure for that.", "Cu₂ZnSnSe₄'s bare levels, and so the dipole, are those of its partly filled plane, and may be far from a real surface's. So may the line-up, where the crystals hardly bond.", "r²SCAN all but closes Cu₂ZnSnSe₄'s gap, so its edges are less sure.", "In r²SCAN's narrower gaps the two crystals' bands overlap, so charge that passes between them may make the offsets too small.", "The joined cell has rearranged, moving an atom of Ba in Ba₄As₂O by 2.4 Å and an atom of Cu in Cu₂ZnSnSe₄ by 3.0 Å, and another search could end elsewhere.", "The crystals have begun to react or mix, and the values include that. These atoms have lost at least half of their shortest bonds to their own crystal, and are bonded to the other: 3 Ba of Ba₄As₂O (from O to Se), 1 Ba of Ba₄As₂O (from O to Cu), 1 Sn of Cu₂ZnSnSe₄ (from Se to As), 1 Se of Cu₂ZnSnSe₄ (from Zn to As), 1 Se of Cu₂ZnSnSe₄ (from Cu to Ba) and 1 Se of Cu₂ZnSnSe₄ (from Sn to As)."]}, "run_times": ["structure search with the learned potential PET-MAD and D3 (233 atoms): 560 s on 16 vCPUs (AMD EPYC).", "r²SCAN+rVV10 potentials and edges of a bulk crystal in our DFT code, 2 runs (7 to 8 atoms): 6 to 9 s each on 16 vCPUs (AMD EPYC).", "HSE06 band edges of a bulk crystal in our DFT code, 2 runs (7 to 8 atoms): 10 to 23 s each on 16 vCPUs (AMD EPYC, Intel Xeon).", "r²SCAN+rVV10 relaxation of a slab in our DFT code, 4 runs (105 to 233 atoms): 172 to 3,504 s each on 16 vCPUs (AMD EPYC, Intel Xeon).", "r²SCAN+rVV10 single point of a slab in our DFT code, 5 runs (105 to 233 atoms): 67 to 856 s each on 16 vCPUs (AMD EPYC, Intel Xeon).", "r²SCAN+rVV10 relaxation of a slab in our DFT code (233 atoms): 2,212 s on 60 vCPUs (AMD EPYC).", "r²SCAN+rVV10 relaxation of a slab in our DFT code, with no result as it stopped with an error, 2 runs: 2,752 to 4,359 s each on 16 vCPUs (AMD EPYC, Intel Xeon)."]}